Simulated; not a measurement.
{"property": "local vibrational modes of a defect", "host": "monoclinic ZrO₂", "formula": "ZrO2", "defect": "Ge on a site of Zr paired with an interstitial O", "symbol": "Ge_Zr–O_i", "charge": "0", "space_group_of_the_host": "P2_1/c", "series": ["Local modes of an interstitial O paired with another defect, in monoclinic ZrO₂", "Local modes of Ge_Zr–O_i in monoclinic ZrO₂, by charge", "Local modes of Ge_Zr–O_i(0) across hosts"], "method": "Every value is calculated by DFT, and not measured, in the plane-wave PAW program VASP 6.6.1, and is in the meta-GGA r²SCAN unless it's under another method's name. The cell has 72 sites, on the lattice of r²SCAN in our DFT code, with one mean-value k-point, a cutoff of 500 eV and the PAW files Ge_d, O_GW_new and Zr_sv_GW. Each run began with a rough one in PBEsol. The form and spin that it starts from were the lowest at this charge in HSE06, in a search of many sites, shapes and spins in our DFT code, on an earlier build, in which this charge is stable for some Fermi levels. That leaves out states whose carrier spreads into the host's bands. Such a search misses a lower form in about 4% of cases. r²SCAN relaxed that start, and moved the light atom (O#1) by ±0.02 Å along three axes. The other force constants began as the perfect supercell's in r²SCAN, with guessed springs for new bonds. Those that a local mode needs were then calculated, by further moves along it, until at least 95% of it lay along calculated moves. That analysis is by our own code. To compare methods, the screened hybrid HSE06 and the GGAs PBEsol and RPBE were each set to relax the defect in that cell, and to move it there along the highest of those modes, up to three (only the highest of a degenerate set), allowing for a small change in their shape. All keep that one lattice. Each method's own would change its values. There is no dispersion term, spin–orbit coupling, temperature or zero-point expansion of the lattice.", "lab_check": "For modes of heavier atoms, r²SCAN passed a check against 45 measured lines in semiconductors, with none in an oxide. It found no mode for one. Its harmonic values of the rest were 2.0% off on average and 9% at worst, and its changes between defects in one host were 8% off, with the right sign in 269 of the 270 that were over 3%. HSE06 was about 2% off, and PBEsol and RPBE 3 to 4% too low. Over both H and heavier atoms, 45 isotope shifts were 4.6% off. Most of the measured lines were read in abstracts, reviews and tables, and no mode in a gap of the host's bands was among them.", "known_error": "In 95 defects in oxides, nitrides and other crystals with wide gaps, a cell of about twice this size changed local modes by 0.5% on average and 2.6% at most, but for one that relaxed otherwise. A 2×2×2 k-mesh changed those of about 120 defects by 0.2% on average and 3% at most. Harder PAW files at 950 eV changed 115 defects' modes by 0.5% on average and 7% at most. Moving every atom changed three defects' by at most 0.2%. A mode near a band's edge can count as local in one cell and not in another, and one can be missed if it's weakly localised, above all in a gap, or if it lies mostly on a displaced neighbour. Under 1,000 cm⁻¹ HSE06's values, which come from its forces, are now and then rough. ", "definitions": "A local mode here lies outside the perfect crystal's phonon bands (over 1% above their top, or in a gap and 2.5% clear of them), and has at least 30% of its kinetic energy on the light atoms and their neighbours. The defect's other atoms may have modes of their own, which are given apart, and only where they were calculated and lie over 2% above the bands. The point group is that of the atoms within about 3 Å of the defect, to 0.05 Å. Modes that it makes degenerate are given as one, at their mean, since the cell's shape and its k-points can split them, and can lower the point group too. Wavenumbers are harmonic unless they're called anharmonic, and are for each element's commonest isotope. Whether a mode shows in infrared absorption or Raman scattering isn't calculated. A light atom's force constants and own wavenumbers are with every other atom held, along its three principal axes, and aren't lines of a spectrum. Its quartiles are those of the wavenumbers among which its kinetic energy along that axis is shared once all atoms move. Inside the host's bands these are rough, since they rest mostly on the perfect crystal's force constants, and are no sharp lines. A small v is a vacancy.", "notes": ["In the search r²SCAN preferred a somewhat different structure, so in r²SCAN this one may be metastable."], "structure_in_r²SCAN": {"shape": "One Ge lies 0.42 Å from a 7-fold site of Zr, with 5 O at 1.81 to 1.91 Å. One O lies 0.85 Å from a 4-fold site of O, with 1 O at 1.43 Å, 1 Ge at 1.91 Å and 2 Zr at 2.28 to 2.66 Å. Those two atoms are 1.91 Å apart. Of the host's other atoms, these have drawn apart: O–Zr from 2.26 to 3.06 Å.", "point_group": "C1", "atoms_Å": {"O#1": "0.000 0.000 0.000", "O#2": "0.284 -1.398 0.102", "Ge#3": "0.896 0.856 1.451", "Zr#4": "-1.206 0.366 -1.900", "Zr#5": "-1.606 -1.946 0.829"}, "largest_force_left_eV/Å": 0.007}, "electrons_in_r²SCAN": {"net_spin_μB": 0, "least_gap_within_one_spin_at_the_k_point_eV": 4.31, "energies_of_other_net_spins_above_it_unrelaxed_eV": {"2 μB": 4.33}}, "top_of_the_host's_phonon_bands_in_r²SCAN": "806 cm⁻¹, from the force constants of a perfect cell of 144 sites. Those lack the long-range field of the longest longitudinal optical waves, which may lie higher, or in a gap. Without that field a gap among the optical bands can also close, and a mode in it then isn't listed.", "local_modes": [{"r²SCAN_wavenumber_cm⁻¹": 970, "degeneracy": 1, "lies": "20% above the host's phonon bands", "motion": "It mainly stretches O#2–O#1.", "shares_of_its_kinetic_energy": {"O#2": 0.54, "O#1": 0.45}, "moves_for_a_longest_of_1": {"O#1": "-0.14 0.89 0.01", "O#2": "0.21 -0.97 -0.11"}, "changes_of_bonds_with_those_moves": {"O#1–O#2": 1.88, "O#1–Ge#3": -0.35, "O#1–Zr#4": -0.21, "O#1–Zr#5": 0.57}, "isotopes_in_r²SCAN": [{"change": "¹⁸O in place of ¹⁶O at O#1", "wavenumber_cm⁻¹": 946, "shift_cm⁻¹": -23.9}, {"change": "¹⁸O in place of ¹⁶O at O#2", "wavenumber_cm⁻¹": 940, "shift_cm⁻¹": -29.4}], "by_method_cm⁻¹": {"r²SCAN": 970, "HSE06": 1080, "PBEsol": 934, "RPBE": 915}, "methods'_range_as_%_of_their_mean": 16.9}], "light_atoms_in_r²SCAN": [{"atom": "O#1", "neighbours_Å": {"O#2": 1.43, "Ge#3": 1.908, "Zr#4": 2.28, "Zr#5": 2.656}, "principal_axes": [{"axis": "-0.12 0.99 0.06", "force_constant_eV/Å²": 30.4, "own_wavenumber_cm⁻¹": 719, "quartiles_cm⁻¹": [340, 600, 970]}, {"axis": "-0.55 -0.02 -0.84", "force_constant_eV/Å²": 17.8, "own_wavenumber_cm⁻¹": 550, "quartiles_cm⁻¹": [530, 560, 630]}, {"axis": "0.83 0.13 -0.54", "force_constant_eV/Å²": 3.53, "own_wavenumber_cm⁻¹": 245, "quartiles_cm⁻¹": [170, 200, 250]}]}], "bonds_by_method_Å": {"O#1–O#2": {"r²SCAN": 1.43, "HSE06": 1.401, "PBEsol": 1.428, "RPBE": 1.444}}, "host_crystal": {"primitive_cell_Å": ["5.1534 0.0000 -0.0098", "0.0000 5.2249 0.0000", "-0.8617 0.0000 5.2606"], "supercell_matrices": {"72 sites": [[-1, 1, 1], [-1, -1, 1], [1, 0, 2]]}}, "run_times": ["r²SCAN relaxation, force constants and local modes, in VASP, in the small cell (73 atoms): 1,461 s on 16 vCPUs (AMD EPYC).", "HSE06 relaxation and displacements, in VASP, in the small cell (73 atoms): 2,369 s on 32 vCPUs (AMD EPYC).", "PBEsol relaxation and displacements, in VASP, in the small cell (73 atoms): 380 s on 16 vCPUs (Intel Xeon).", "RPBE relaxation and displacements, in VASP, in the small cell (73 atoms): 539 s on 16 vCPUs (AMD EPYC).", "r²SCAN single point at another spin, in VASP, in the small cell (73 atoms): 217 s on 16 vCPUs (Intel Xeon)."]}